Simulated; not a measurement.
{"formula": "RbCmP4O12", "space_group": "C2/c", "property": "Bader charges", "method": {"name": "r²SCAN, with Bader's analysis of the density", "program": "our DFT code", "known_error": "In our tests on over 100 crystals, our DFT code's and VASP's mean charges of an element differed by 0.01 e in the median, and by about 0.3 e at most, in perchlorates, where our DFT code's match a calculation with all the electrons."}, "notes": ["Sites are numbered by element in the order of the structure's list, and are given only where an element's atoms differ by 0.05 e or more.", "A Bader charge is not an oxidation state: in a salt it's usually smaller, and in an alloy it also counts how the atoms share the space.", "Our own script averages the atoms' charges, and gives any maximum of the density on a bond between two like atoms of a non-metal or metalloid to those atoms.", "The values leave out spin–orbit coupling.", "The remaining notes are on the crystal's structure and ground state.", "Nearly all the compounds of Cm from which the hull is built are copies of like elements' compounds, so a missing competing phase is likelier than usual.", "The gap in r²SCAN is typically 20 to 30% too narrow, by our tests.", "With spin–orbit coupling a gap in r²SCAN is usually too narrow, so it needn't be nearer the real one than the gap without.", "r²SCAN can choose the wrong magnetic order, or give one to a crystal that really has none."], "caution": "The crystal's structure or ground state is in some doubt; see the notes after the results.", "values": {"mean_charges_e": {"Rb": 0.91, "Cm": 2.35, "P": 3.88, "O": -1.56}, "charges_of_unlike_sites_e": {"O1": -1.54, "O2": -1.61, "O3": -1.62, "O4": -1.55, "O5": -1.54, "O6": -1.53}, "mean_basin_volumes_Å3": {"Rb": 26.8, "Cm": 16.6, "P": 2.9, "O": 16.2}}, "structure": {"cell": {"a": 7.89, "b": 12.768, "c": 10.649, "beta": 110.99}, "sites": [["Rb", "4e", 0, 0.1862, 0.25], ["Cm", "4e", 0, 0.8783, 0.25], ["P", "8f", 0.0391, 0.3334, 0.9924], ["P", "8f", 0.2169, 0.4771, 0.4405], ["O", "8f", 0.0624, 0.2519, 0.6063], ["O", "8f", 0.0679, 0.431, 0.9091], ["O", "8f", 0.0977, 0.3754, 0.4374], ["O", "8f", 0.1479, 0.0085, 0.4209], ["O", "8f", 0.2072, 0.3034, 0.1056], ["O", "8f", 0.2236, 0.0319, 0.6761]], "relaxed_in": "r²SCAN", "starting_structure": "a guess, made by putting other elements into another crystal's structure, with its cell estimated from like compounds, by learned potentials and a fit to DFT's volumes"}, "ground_state": {"method": "r²SCAN", "program": "our DFT code", "energy_above_hull_meV_per_atom": 5, "magnetic_order": "ferromagnetic", "kind_of_order_is_decided_in_this_method": false}, "notes_on_the_results": {"notes": ["The remaining notes are on the crystal's structure and ground state.", "The crystal lies 5 meV per atom above another structure of this formula, one built by analogy with a form of RbNdP₄O₁₂, in space group P2_1/c.", "The magnetic order is undecided, since the lowest states are too close to rank with confidence.", "The gap depends on the order: in r²SCAN and on the same k-points, another state, with opposed spins and no net moment, has a gap that is 0.05 eV wider."]}, "run_times": {"this_property": ["Our DFT code, r²SCAN single point with Bader charges (36 atoms, 100 k-points, spin-polarised): 89 s on 16 vCPUs (Intel Xeon)."]}}